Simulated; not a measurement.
{"property": "nucleation of a metal on a surface: a small cluster, flat against heaped", "metal": "Nb", "atoms": 2, "substrate": "bare TiN(100)", "series": ["Nb clusters on bare TiN(100), by the number of atoms", "Clusters of 2 atoms on bare TiN(100), by the metal", "Clusters of 2 Nb atoms, by the substrate"], "slab": "The slab was cut from the bulk crystal, with 4 atomic layers. The lowest 2 are held at the bulk's places. Its cell has 104 atoms. ", "method": "Plane-wave PAW DFT, with a dipole correction, a 3×3 k-mesh and 0.15 eV of Gaussian smearing, from which the energies are extrapolated to none. r²SCAN+rVV10 (cutoff 510 eV) chose the structures. RPBE (510 eV) and PBEsol (510 eV) relaxed those again wherever they give a value, with no wider search. All are on r²SCAN+rVV10's lattice. In the DFT code each final energy had a search for lower electronic states with collinear spins, which doesn't try every magnetic order. There is no spin–orbit, zero-point or thermal term, and no vibrations were calculated. The free atom is in each method's lowest state, which needn't be the real atom's.", "search": "The learned potentials PET-MAD-S v1.6.0 and PET-OMat-S v1.0.0 (with D3) and a third one relaxed 350 random, grown and altered starts, and any that split or came within 4.3 Å of its periodic image was dropped. r²SCAN+rVV10 at 450 eV on a 2×2 k-mesh shifted off Γ began to relax 3 of their low structures, and went on with 1, of which 1 had the full settings. A potential also chose some of the relaxations' steps, but every structure here ends on DFT's own forces (at most 0.06 eV/Å, or 0.08 in the other relaxed methods).", "definitions": "A cluster is heaped if an atom sits on top of others, or stands over 1.2 Å above one and clearly further from the slab, so an upright one counts. Any other is called flat, and can be tilted, puckered or even three-dimensional. Either may be a saddle. One under which a bond of the slab has parted counts apart, as reacted. Reactions, alloying and defects weren't searched for. But for their difference, the energies are of the lower of flat and heaped, and a positive binding is a gain.", "known_errors": "This method missed our own marks against measurements. In r²SCAN+rVV10, dimers' binding on metals had a median error of 47% (0.09 eV; always guessing the measured median gives 34%), too strong in 6 of 14, with the right sign in 10 of 11 changes over 0.1 eV. Lone atoms' binding, nearly all on metals, had a median error of 26% (0.53 eV; always guessing the measured median gives 15%), too strong in 21 of 26, with the right sign in 48 of 62 changes over 0.1 eV. Whether the flat cluster of six is the lower gave the observed wetting in 50 of 59 pairs, and wrongly said 'wets' in 9 and 'does not wet' in 0, while guessing that metals alone are wetted gets 50. No nitride, silica or passivated face was among these. A search of twice the effort from another seed, on 25 random pairs of this sort, ended over 0.1 eV lower for 8 of 129 structures and as much higher for 1 (by at most 1.2 eV, or 11% of that one's binding against free atoms). It found 6 forms that the first hadn't, and missed 3. With a denser mesh (and a metal one layer thicker) or a wider sheet, the binding per atom of 12 clusters of four against free atoms moved by at most 0.09 eV (2%). Heaped less flat moved by at most 0.11 eV (10% of its mean size), but for one case whose new search missed the lowest heap, by 2.0 eV.", "doubts": ["Some of these results are doubtful; see the notes after them."], "energies_eV": {"binding per atom, against lone adatoms": {"r²SCAN+rVV10": 1.27, "RPBE": 1.35, "PBEsol": 1.48}, "binding of the last atom, against a lone adatom": {"r²SCAN+rVV10": 2.54, "RPBE": 2.69, "PBEsol": 2.96}, "energy per atom over the bulk metal": {"r²SCAN+rVV10": 2.25, "RPBE": 2.2, "PBEsol": 2.25}, "binding per atom, against free atoms": {"r²SCAN+rVV10": 4.51, "RPBE": 4.18, "PBEsol": 5.46}}, "agreement_on_the_sign": {"binding per atom, against lone adatoms": "all 3 methods agree"}, "forms_not_found": {"heaped": "The potentials' search gave no heaped structure, so DFT tried none."}, "structures_in_r²SCAN+rVV10": {"surface_cell_ang": [[10.77, 0.0], [0.0, 10.77]], "flat": {"shape": "a line", "raised_atoms": 0, "distances_between_neighbours_ang": [2.25], "each_atom's_nearest_in_the_slab_ang": ["N 2.05", "N 2.05"], "heights_over_the_clean_slab's_highest_atom_but_H_ang": [1.99, 1.98], "largest_move_of_a_slab_atom_but_H_ang": 0.15, "bader_charge_e": 0.28, "atoms'_Hirshfeld_moments_muB": [-0.1, -0.1], "moment_of_the_cell_muB": -0.3, "work_function_eV": 3.02, "binding_within_the_cluster_lifted_off_and_frozen_eV": 3.28, "binding_of_that_frozen_cluster_to_the_slab_eV": 5.74, "distance_to_its_periodic_image_ang": 9.0, "atoms_from_its_middle_ang": ["Nb 0.94 -0.62 0.00", "Nb -0.94 0.62 0.00"], "nearest_slab_atoms_ang": ["N -1.21 0.81 -2.02", "N 1.24 -0.82 -2.02", "Ti 0.92 1.35 -2.05", "Ti -0.89 -1.36 -2.06", "Ti -3.36 0.41 -2.08", "Ti -1.66 2.94 -2.08", "Ti 1.69 -2.95 -2.08", "Ti 3.39 -0.42 -2.08"]}}, "lone_adatom": {"binding_against_the_free_atom_eV": {"r²SCAN+rVV10": 3.24, "RPBE": 2.84, "PBEsol": 3.98}, "in_r²SCAN+rVV10": {"each_atom's_nearest_in_the_slab_ang": ["N 1.93"], "heights_over_the_clean_slab's_highest_atom_but_H_ang": [1.84], "largest_move_of_a_slab_atom_but_H_ang": 0.11, "bader_charge_e": 0.11, "atoms'_Hirshfeld_moments_muB": [0.0], "moment_of_the_cell_muB": 0.0, "work_function_eV": 2.67}}, "free_atom's_unpaired_electrons": {"r²SCAN+rVV10": 5.0, "RPBE": 5.0, "PBEsol": 5.0}, "bulk_metal_cohesive_energy_eV": {"r²SCAN+rVV10": 6.76, "RPBE": 6.39, "PBEsol": 7.7}, "clean_slab_in_r²SCAN+rVV10": {"work_function_eV": 2.77}, "notes_on_the_results": {"doubts": ["The program questioned the state or energy of the free atom in PBEsol (fractionally_occupied_shell)."]}, "run_times": ["relaxations with a learned potential, and not DFT, 4 runs (105 to 106 atoms): 1 to 8 s each on one shared H100.", "search for a cluster's structures on the learned potential PET-MAD-S v1.6.0, 2 runs (105 to 106 atoms): 192 to 474 s each on 8 vCPUs (AMD EPYC).", "search for a cluster's structures on the learned potential PET-OMat-S v1.0.0, 2 runs (105 to 106 atoms): 167 to 187 s each on 8 vCPUs (AMD EPYC, Intel Xeon).", "r²SCAN+rVV10 points of a first look at a cluster, in the DFT code, 3 runs (105 to 106 atoms): 146 to 175 s each on 8 vCPUs (AMD EPYC 9755, Intel Xeon).", "r²SCAN+rVV10 points of a first look at a cluster (first steps chosen on PET-MAD-S v1.6.0, corrected to them), in the DFT code, 3 runs (105 to 106 atoms): 83 to 206 s each on 8 vCPUs (AMD EPYC, AMD EPYC 9755).", "r²SCAN+rVV10 points of a first look at a cluster (first steps chosen on PET-OMat-S v1.0.0, corrected to them), in the DFT code, 4 runs (105 to 106 atoms): 136 to 190 s each on 8 vCPUs (AMD EPYC 9755).", "r²SCAN+rVV10 points that relax a cluster, with the search for lower states (first steps chosen on PET-MAD-S v1.6.0, corrected to them), in the DFT code, 2 runs (105 to 106 atoms): 1,544 to 2,378 s each on 32 vCPUs (AMD EPYC 9755, Intel Xeon).", "RPBE points that relax a cluster, with the search for lower states (first steps chosen on PET-MAD-S v1.6.0, corrected to them), in the DFT code, 2 runs (105 to 106 atoms): 438 to 565 s each on 32 vCPUs (Intel Xeon).", "PBEsol points that relax a cluster, with the search for lower states (first steps chosen on PET-MAD-S v1.6.0, corrected to them), in the DFT code, 2 runs (105 to 106 atoms): 370 to 486 s each on 32 vCPUs (AMD EPYC 9755, Intel Xeon).", "r²SCAN+rVV10 single points of a cluster lifted off its slab, with the search for lower states, in the DFT code (2 atoms): 85 s on 8 vCPUs (AMD EPYC).", "r²SCAN+rVV10 relaxation of a clean slab (104 atoms): 848 s on 16 vCPUs (AMD EPYC).", "test of whether clusters break a slab's bonds, on the learned potential PET-MAD-S v1.6.0 (108 atoms): 133 s on 4 vCPUs (AMD EPYC).", "test of whether clusters break a slab's bonds, on the learned potential PET-OMat-S v1.0.0 (108 atoms): 93 s on 4 vCPUs (AMD EPYC).", "drawing of a cluster's random starts, 14 runs (105 to 110 atoms): 3 to 5 s each on 4 vCPUs (AMD EPYC, Intel Xeon).", "RPBE relaxation of a clean slab, 2 runs (104 atoms): 47 to 375 s each on 16 vCPUs (AMD EPYC).", "PBEsol relaxation of a clean slab, 2 runs (104 atoms): 39 to 333 s each on 16 vCPUs (AMD EPYC).", "r²SCAN+rVV10 single point of a clean slab, with the search for lower states, in the DFT code (104 atoms): 805 s on 16 vCPUs (AMD EPYC).", "r²SCAN+rVV10 states of a free atom in the DFT code (1 atoms): 89 s on 8 vCPUs (AMD EPYC).", "r²SCAN+rVV10 relaxation of a bulk metal in the DFT code (1 atoms): 17 s on 8 vCPUs (AMD EPYC).", "RPBE single point of a clean slab, with the search for lower states, in the DFT code (104 atoms): 346 s on 16 vCPUs (AMD EPYC).", "RPBE states of a free atom in the DFT code (1 atoms): 28 s on 8 vCPUs (AMD EPYC).", "RPBE relaxation of a bulk metal in the DFT code (1 atoms): 11 s on 8 vCPUs (AMD EPYC).", "PBEsol single point of a clean slab, with the search for lower states, in the DFT code (104 atoms): 349 s on 16 vCPUs (AMD EPYC).", "PBEsol states of a free atom in the DFT code (1 atoms): 17 s on 8 vCPUs (AMD EPYC).", "PBEsol relaxation of a bulk metal in the DFT code (1 atoms): 14 s on 8 vCPUs (AMD EPYC)."]}